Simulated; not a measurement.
{"formula": "La4NiGa", "space_group": "C2/c", "property": "orbital make-up of the electronic states", "method": {"name": "r²SCAN, with Löwdin's projections of the states", "program": "our DFT code", "known_error": "In our tests on 61 crystals, our DFT code and VASP agreed within 0.05 eV on a centre and 1 point on a share nine times in ten, but another choice of orbitals often changes a share by 10 to 60% of itself, and typically moves a centre by 0.1 eV, or by 0.3 for an early metal's d and 0.7 for a metal's p."}, "notes": ["Our DFT code projects the states on free atoms' orbitals, made orthogonal by Löwdin's method, and our own script averages over energy, so counts and shares are approximate.", "A shell's centre is the mean energy of the middle 80% of its filled states, over all its element's atoms, and its marks are the means around their 10% and 90% points. Its count includes its share of the bonds, so a formally empty shell has one too.", "Energies are from the Fermi level, and states are counted down to −12 eV, or −17 for La 5d, Ga 4s and Ga 4p. A shell may have gaps between its marks, so its centre is a mean and needn't be a level. Weight in a distant band can pull a mark far out, and the centre too.", "Densities of states are of both spins, and are converged to about 5%, except beside narrow peaks and in dips. Those at the Fermi level are averaged over about 0.1 eV, so beside a steep edge they take in its tail.", "The rest of the states lies in shells that aren't named, such as most elements' outer s, or in no orbital, as between the atoms. Most metals' empty p shells aren't projected on, so their neighbours' counts and shares take in part of that weight.", "The d shell of La is wide enough to take in part of the neighbours' states, so its weight in the filled states and at the Fermi level can be too high.", "The f shell of La is empty in the free atom, so its count is mixed in from other states, and its weight in the filled states and at the Fermi level depends much on the projection."], "values": {"filled_shells": {"La 5d": {"electrons_per_atom": 2.3, "centre_eV": -1.35, "lower_mark_eV": -3.6, "upper_mark_eV": -0.3}, "La 4f": {"electrons_per_atom": 0.1, "centre_eV": -1.13, "lower_mark_eV": -2.6, "upper_mark_eV": -0.2}, "Ni 3d": {"electrons_per_atom": 8.8, "centre_eV": -2.16, "lower_mark_eV": -2.5, "upper_mark_eV": -1.4}, "Ga 4s": {"electrons_per_atom": 1.2, "centre_eV": -5.83, "lower_mark_eV": -6.0, "upper_mark_eV": -4.8}, "Ga 4p": {"electrons_per_atom": 2.1, "centre_eV": -1.23, "lower_mark_eV": -2.3, "upper_mark_eV": -0.4}}, "states_at_the_fermi_level_per_eV_per_atom": 0.83, "mean_states_per_eV_per_atom_in_ranges_from_the_fermi_level": {"−1.5 to 0 eV": 1.03, "−0.3 to 0 eV": 0.89, "0 to 0.3 eV": 0.91, "0 to 1.5 eV": 1.3}, "shares_at_the_fermi_level_percent": {"La 5d": 65, "Ga 4p": 9, "La 4f": 7, "Ni 3d": 6, "Ga 4s": 1, "the rest": 13}, "states_at_the_fermi_level_per_eV_per_atom_of_its_element": {"La 5d": 0.81, "La 4f": 0.09, "Ni 3d": 0.29, "Ga 4s": 0.035, "Ga 4p": 0.45}}, "structure": {"cell": {"a": 8.98, "b": 14.266, "c": 6.395, "beta": 120.64}, "sites": [["La", "8f", 0.1223, 0.1916, 0.0836], ["La", "8f", 0.2282, 0.4348, 0.3253], ["Ni", "4e", 0, 0.0079, 0.25], ["Ga", "4e", 0, 0.621, 0.25]], "relaxed_in": "r²SCAN", "starting_structure": "a guess, made by putting other elements into a known structure and scaling its cell"}, "ground_state": {"method": "r²SCAN", "program": "our DFT code", "energy_above_hull_meV_per_atom": 47, "magnetic_order": "none"}, "notes_on_the_results": {"notes": ["Within 1.5 eV of the Fermi level the density of states, per eV and atom and averaged over about 0.1 eV, is highest (1.70) at +1.25 eV. Within 1.5 eV of the Fermi level it is lowest (0.83) at the Fermi level."]}, "run_times": {"this_property": ["Our DFT code, r²SCAN single point with density of states (12 atoms, 6×6×6 k-mesh, 12×12×12 k-mesh for the density of states): 3.5 min on 16 vCPUs (Intel Xeon)."]}}